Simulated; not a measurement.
{"series": "On metals with an adatom, a metal atom takes 1 tfac", "what_changes": "the surface", "about": "These values are gathered from the members' own records, and the series may have further members that aren't given here. A pair of members is compared in the methods that have both. The methods disagree on it if two put it in opposite orders, each by more than any stated margin, and it's otherwise too close to tell if one is within that margin. Signs are counted likewise. A percentage is null where the mean size is within the margin. Agreement between methods doesn't show that they're right.", "quantities": [{"quantity": "the energy to take up the last ligand from its acid, in eV", "methods_and_checks": ["A model of a step in thermal atomic layer etching. Materials and reagents are varied systematically, so this pair needn't be a known or workable etch. Each value is the energy of its equation's right side less the left, so a large positive one is a very unfavourable step. What isn't in square brackets is a gas. Each gas is the one written molecule, though some would condense or form dimers, as those of Al and Ga do strongly. Plane-wave PAW DFT, with no zero-point terms. Learned potentials proposed the structures, r²SCAN+rVV10 converged them, and any other method is a single point on those. RPBE has no dispersion term, so can put a state that dispersion binds, as it does a large adsorbed molecule, far too high. This sort of step hasn't been checked against measurements on surfaces."], "members": [{"member": "Co(0001) with an adatom", "note": "[surface] + Htfac → [Co with 1 tfac] + 0.5 H₂. A ligand's carbon atoms bond to the terrace. The surface has reduced one tfac or more, by their Bader charges. tfac is trifluoroacetylacetonate.", "r²SCAN+rVV10": -1.99, "rev-vdW-DF2": -1.14, "RPBE": 0.87}, {"member": "Cu(111) with an adatom", "note": "[surface] + Htfac → [Cu with 1 tfac] + 0.5 H₂. tfac is trifluoroacetylacetonate.", "r²SCAN+rVV10": -1.23, "rev-vdW-DF2": -0.83, "RPBE": -0.02}, {"member": "Ni(111) with an adatom", "note": "[surface] + Htfac → [Ni with 1 tfac] + 0.5 H₂. A ligand's carbon atoms bond to the terrace. tfac is trifluoroacetylacetonate.", "r²SCAN+rVV10": -2.11, "rev-vdW-DF2": -1.36, "RPBE": 0.43}], "agreement": {"margin": 0.03, "rev-vdW-DF2 against r²SCAN+rVV10": {"on_each_member's_sign": {"agree": 3, "disagree": 0}, "on_each_pair's_order": {"agree": 3, "disagree": 0}, "mean_difference": 0.667, "mean_absolute_difference_as_percent_of_the_mean_size": 37.5, "mean_absolute_difference_in_changes_between_members_as_percent_of_their_mean_size": 51.1}, "RPBE against r²SCAN+rVV10": {"on_each_member's_sign": {"agree": 0, "disagree": 2, "too_close_to_tell": 1}, "on_each_pair's_order": {"agree": 1, "disagree": 2}, "mean_difference": 2.2, "mean_absolute_difference_as_percent_of_the_mean_size": 124.0, "mean_absolute_difference_in_changes_between_members_as_percent_of_their_mean_size": 187.5}}}, {"quantity": "the energy for the atom to leave with its ligands, in eV", "methods_and_checks": ["A model of a step in thermal atomic layer etching. Materials and reagents are varied systematically, so this pair needn't be a known or workable etch. Each value is the energy of its equation's right side less the left, so a large positive one is a very unfavourable step. What isn't in square brackets is a gas. Each gas is the one written molecule, though some would condense or form dimers, as those of Al and Ga do strongly. Plane-wave PAW DFT, with no zero-point terms. Learned potentials proposed the structures, r²SCAN+rVV10 converged them, and any other method is a single point on those. RPBE has no dispersion term, so can put a state that dispersion binds, as it does a large adsorbed molecule, far too high. This sort of step hasn't been checked against measurements on surfaces."], "members": [{"member": "Co(0001) with an adatom", "note": "[Co with 1 tfac] → [flat surface] + Co(tfac). A ligand's carbon atoms bond to the terrace. The surface has reduced one tfac or more, by their Bader charges.", "r²SCAN+rVV10": 3.92, "rev-vdW-DF2": 3.12, "RPBE": 0.87}, {"member": "Cu(111) with an adatom", "note": "[Cu with 1 tfac] → [flat surface] + Cu(tfac).", "r²SCAN+rVV10": 2.73, "rev-vdW-DF2": 2.19, "RPBE": 1.18}, {"member": "Ni(111) with an adatom", "note": "[Ni with 1 tfac] → [flat surface] + Ni(tfac). A ligand's carbon atoms bond to the terrace.", "r²SCAN+rVV10": 3.31, "rev-vdW-DF2": 2.7, "RPBE": 0.66}], "agreement": {"margin": 0.03, "all methods but RPBE": {"on_each_member's_sign": {"agree": 3, "disagree": 0}, "on_each_pair's_order": {"agree": 3, "disagree": 0}}, "all methods": {"on_each_member's_sign": {"agree": 3, "disagree": 0}, "on_each_pair's_order": {"agree": 1, "disagree": 2}}, "rev-vdW-DF2 against r²SCAN+rVV10": {"on_each_member's_sign": {"agree": 3, "disagree": 0}, "on_each_pair's_order": {"agree": 3, "disagree": 0}, "mean_difference": -0.65, "mean_absolute_difference_as_percent_of_the_mean_size": 19.6, "mean_absolute_difference_in_changes_between_members_as_percent_of_their_mean_size": 21.8}, "RPBE against r²SCAN+rVV10": {"on_each_member's_sign": {"agree": 3, "disagree": 0}, "on_each_pair's_order": {"agree": 1, "disagree": 2}, "mean_difference": -2.42, "mean_absolute_difference_as_percent_of_the_mean_size": 72.8, "mean_absolute_difference_in_changes_between_members_as_percent_of_their_mean_size": 126.1}}}, {"quantity": "the energy of the whole removal from this site, in eV", "methods_and_checks": ["A model of a step in thermal atomic layer etching. Materials and reagents are varied systematically, so this pair needn't be a known or workable etch. Each value is the energy of its equation's right side less the left, so a large positive one is a very unfavourable step. What isn't in square brackets is a gas. Each gas is the one written molecule, though some would condense or form dimers, as those of Al and Ga do strongly. Plane-wave PAW DFT, with no zero-point terms. Learned potentials proposed the structures, r²SCAN+rVV10 converged them, and any other method is a single point on those. RPBE has no dispersion term, so can put a state that dispersion binds, as it does a large adsorbed molecule, far too high. This sort of step hasn't been checked against measurements on surfaces."], "members": [{"member": "Co(0001) with an adatom", "note": "[surface] + Htfac → [flat surface] + Co(tfac) + 0.5 H₂.", "r²SCAN+rVV10": 1.92, "rev-vdW-DF2": 1.98, "RPBE": 1.73}, {"member": "Cu(111) with an adatom", "note": "[surface] + Htfac → [flat surface] + Cu(tfac) + 0.5 H₂.", "r²SCAN+rVV10": 1.5, "rev-vdW-DF2": 1.36, "RPBE": 1.16}, {"member": "Ni(111) with an adatom", "note": "[surface] + Htfac → [flat surface] + Ni(tfac) + 0.5 H₂.", "r²SCAN+rVV10": 1.2, "rev-vdW-DF2": 1.34, "RPBE": 1.09}], "agreement": {"margin": 0.03, "all methods but RPBE": {"on_each_member's_sign": {"agree": 3, "disagree": 0}, "on_each_pair's_order": {"agree": 2, "disagree": 0, "too_close_to_tell": 1}}, "all methods": {"on_each_member's_sign": {"agree": 3, "disagree": 0}, "on_each_pair's_order": {"agree": 2, "disagree": 0, "too_close_to_tell": 1}}, "rev-vdW-DF2 against r²SCAN+rVV10": {"on_each_member's_sign": {"agree": 3, "disagree": 0}, "on_each_pair's_order": {"agree": 2, "disagree": 0, "too_close_to_tell": 1}, "mean_difference": 0.02, "mean_absolute_difference_as_percent_of_the_mean_size": 7.4, "mean_absolute_difference_in_changes_between_members_as_percent_of_their_mean_size": 38.9}, "RPBE against r²SCAN+rVV10": {"on_each_member's_sign": {"agree": 3, "disagree": 0}, "on_each_pair's_order": {"agree": 3, "disagree": 0}, "mean_difference": -0.213, "mean_absolute_difference_as_percent_of_the_mean_size": 13.9, "mean_absolute_difference_in_changes_between_members_as_percent_of_their_mean_size": 31.9}}}, {"quantity": "the energy of the whole removal from the bulk crystal, in eV", "methods_and_checks": ["A model of a step in thermal atomic layer etching. Materials and reagents are varied systematically, so this pair needn't be a known or workable etch. Each value is the energy of its equation's right side less the left, so a large positive one is a very unfavourable step. What isn't in square brackets is a gas. Each gas is the one written molecule, though some would condense or form dimers, as those of Al and Ga do strongly. Plane-wave PAW DFT, with no zero-point terms. Learned potentials proposed the structures, r²SCAN+rVV10 converged them, and any other method is a single point on those. RPBE has no dispersion term, so can put a state that dispersion binds, as it does a large adsorbed molecule, far too high. This sort of step hasn't been checked against measurements on surfaces."], "members": [{"member": "Co(0001) with an adatom", "note": "[Co's share of the crystal] + Htfac → Co(tfac) + 0.5 H₂. It doesn't depend on the face.", "r²SCAN+rVV10": 2.78, "rev-vdW-DF2": 3.06, "RPBE": 2.58}, {"member": "Cu(111) with an adatom", "note": "[Cu's share of the crystal] + Htfac → Cu(tfac) + 0.5 H₂. It doesn't depend on the face.", "r²SCAN+rVV10": 2.47, "rev-vdW-DF2": 2.18, "RPBE": 1.88}, {"member": "Ni(111) with an adatom", "note": "[Ni's share of the crystal] + Htfac → Ni(tfac) + 0.5 H₂. It doesn't depend on the face.", "r²SCAN+rVV10": 2.5, "rev-vdW-DF2": 2.48, "RPBE": 2.09}], "agreement": {"margin": 0.03, "all methods but RPBE": {"on_each_member's_sign": {"agree": 3, "disagree": 0}, "on_each_pair's_order": {"agree": 2, "disagree": 0, "too_close_to_tell": 1}}, "all methods": {"on_each_member's_sign": {"agree": 3, "disagree": 0}, "on_each_pair's_order": {"agree": 2, "disagree": 0, "too_close_to_tell": 1}}, "rev-vdW-DF2 against r²SCAN+rVV10": {"on_each_member's_sign": {"agree": 3, "disagree": 0}, "on_each_pair's_order": {"agree": 2, "disagree": 0, "too_close_to_tell": 1}, "mean_difference": -0.01, "mean_absolute_difference_as_percent_of_the_mean_size": 7.6, "mean_absolute_difference_in_changes_between_members_as_percent_of_their_mean_size": 183.9}, "RPBE against r²SCAN+rVV10": {"on_each_member's_sign": {"agree": 3, "disagree": 0}, "on_each_pair's_order": {"agree": 2, "disagree": 0, "too_close_to_tell": 1}, "mean_difference": -0.4, "mean_absolute_difference_as_percent_of_the_mean_size": 15.5, "mean_absolute_difference_in_changes_between_members_as_percent_of_their_mean_size": 125.8}}}]}